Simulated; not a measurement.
{"series": "Adsorption of the hydrides of C, N, O and F on Ge(100)-(2×1), with one Cl on each dimer atom, beyond DFT", "what_changes": "the element", "about": "These values are gathered from the members' own records, and the series may have further members that aren't given here. A pair of members is compared in the methods that have both. The methods disagree on it if two put it in opposite orders, each by more than any stated margin, and it's otherwise too close to tell if one is within that margin. Signs are counted likewise. A percentage is null where the mean size is within the margin. Agreement between methods doesn't show that they're right.", "quantities": [{"quantity": "adsorption energy, in eV", "methods_and_checks": ["Plane-wave PAW DFT, with one adsorbate in a periodic slab's cell. A learned potential proposed the poses, r²SCAN+rVV10 relaxed the best, and the other functionals took its lowest structure, which they relaxed again on metals and left as it was elsewhere, so another form may be lower in them. Each value is for the lowest structure found in which the adsorbate stays whole, counted from the clean slab and the free adsorbate, and is negative for binding. A member that reacted in every start, or in effect in its lowest structure, is missing. Reactions weren't searched for and no barrier was calculated, so a member with no remark on a lower product may be only metastable too. Members can also differ in their cell, as each one's coverage shows, and unlike surfaces in their slab's thickness and in how fully they're ended. The methods beyond DFT are single points on r²SCAN+rVV10's structures. The RPA takes the whole slab and PBEsol's orbitals, and rSE adds renormalised single excitations. A CCSD(T)-corrected value is RPA+rSE's on the slab, or failing that r²SCAN+rVV10's, plus CCSD(T)'s difference from it on a capped cluster."], "members": [{"member": "NH3", "note": "0.8 per nm²; N partly bonded to the surface's Ge at 2.44 Å, hydrogen-bonded, reaching below the outermost atoms; in r²SCAN+rVV10 its class is unchecked against measurements; in RPA+rSE its class is unchecked against measurements", "RPA+rSE": -0.47, "RPA": -0.3, "r²SCAN+rVV10": -0.46, "rev-vdW-DF2": -0.41, "RPBE-D3": -0.34, "HSE06-D3": -0.42, "ωB97M-V": -0.44}, {"member": "H2O", "note": "0.8 per nm²; hydrogen-bonded, reaching below the outermost atoms; in r²SCAN+rVV10 its class is unchecked against measurements; in RPA+rSE its class is unchecked against measurements", "RPA+rSE": -0.6, "RPA": -0.42, "r²SCAN+rVV10": -0.58, "rev-vdW-DF2": -0.5, "RPBE-D3": -0.42, "HSE06-D3": -0.5, "ωB97M-V": -0.61}, {"member": "HF", "note": "0.8 per nm²; hydrogen-bonded, reaching below the outermost atoms; in r²SCAN+rVV10 its class is unchecked against measurements; in RPA+rSE its class is unchecked against measurements", "RPA+rSE": -0.42, "RPA": -0.26, "r²SCAN+rVV10": -0.45, "rev-vdW-DF2": -0.34, "RPBE-D3": -0.23, "HSE06-D3": -0.32, "ωB97M-V": -0.44}], "agreement": {"margin": 0.05, "all methods": {"on_each_member's_sign": {"agree": 3, "disagree": 0}, "on_each_pair's_order": {"agree": 2, "disagree": 0, "too_close_to_tell": 1}}, "RPA against RPA+rSE": {"on_each_member's_sign": {"agree": 3, "disagree": 0}, "on_each_pair's_order": {"agree": 2, "disagree": 0, "too_close_to_tell": 1}, "mean_difference": 0.17, "mean_absolute_difference_as_percent_of_the_mean_size": 34.2, "mean_absolute_difference_in_changes_between_members_as_percent_of_their_mean_size": 11.1}, "r²SCAN+rVV10 against RPA+rSE": {"on_each_member's_sign": {"agree": 3, "disagree": 0}, "on_each_pair's_order": {"agree": 2, "disagree": 0, "too_close_to_tell": 1}, "mean_difference": 0.0, "mean_absolute_difference_as_percent_of_the_mean_size": 4.0, "mean_absolute_difference_in_changes_between_members_as_percent_of_their_mean_size": 27.8}, "rev-vdW-DF2 against RPA+rSE": {"on_each_member's_sign": {"agree": 3, "disagree": 0}, "on_each_pair's_order": {"agree": 2, "disagree": 0, "too_close_to_tell": 1}, "mean_difference": 0.08, "mean_absolute_difference_as_percent_of_the_mean_size": 16.1, "mean_absolute_difference_in_changes_between_members_as_percent_of_their_mean_size": 22.2}, "RPBE-D3 against RPA+rSE": {"on_each_member's_sign": {"agree": 3, "disagree": 0}, "on_each_pair's_order": {"agree": 2, "disagree": 0, "too_close_to_tell": 1}, "mean_difference": 0.167, "mean_absolute_difference_as_percent_of_the_mean_size": 33.6, "mean_absolute_difference_in_changes_between_members_as_percent_of_their_mean_size": 33.3}, "HSE06-D3 against RPA+rSE": {"on_each_member's_sign": {"agree": 3, "disagree": 0}, "on_each_pair's_order": {"agree": 2, "disagree": 0, "too_close_to_tell": 1}, "mean_difference": 0.0833, "mean_absolute_difference_as_percent_of_the_mean_size": 16.8, "mean_absolute_difference_in_changes_between_members_as_percent_of_their_mean_size": 27.8}, "ωB97M-V against RPA+rSE": {"on_each_member's_sign": {"agree": 3, "disagree": 0}, "on_each_pair's_order": {"agree": 2, "disagree": 0, "too_close_to_tell": 1}, "mean_difference": 0.0, "mean_absolute_difference_as_percent_of_the_mean_size": 4.0, "mean_absolute_difference_in_changes_between_members_as_percent_of_their_mean_size": 27.8}}}]}